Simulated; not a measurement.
{"property": "nucleation of a metal on a surface: a small cluster, flat against heaped", "metal": "Mo", "atoms": 6, "substrate": "Ru(0001), with a quarter layer of O in hcp hollows (2×2)", "series": ["Mo clusters on Ru(0001), with a quarter layer of O in hcp hollows (2×2), by the number of atoms", "Clusters of 6 atoms on Ru(0001), with a quarter layer of O in hcp hollows (2×2), by the metal", "Clusters of 6 Mo atoms, by the substrate"], "slab": "The slab was cut from the bulk crystal, with 4 atomic layers. The lowest 2 are held at the bulk's places. Its cell has 68 atoms.", "method": "Plane-wave PAW DFT, with a dipole correction, a 3×3 k-mesh and 0.15 eV of Gaussian smearing, from which the energies are extrapolated to none. r²SCAN+rVV10 (cutoff 570 eV) chose the structures. RPBE (510 eV) and PBEsol (510 eV) relaxed those again wherever they give a value, with no wider search. All are on r²SCAN+rVV10's lattice. In the DFT code each final energy had a search for lower electronic states with collinear spins, which doesn't try every magnetic order. There is no spin–orbit, zero-point or thermal term, and no vibrations were calculated. The free atom is in each method's lowest state, which needn't be the real atom's.", "search": "The learned potentials PET-MAD-S v1.6.0 and PET-OMat-S v1.0.0 (with D3) and a third one relaxed 526 random, grown and altered starts, and any that split or came within 4.3 Å of its periodic image was dropped. r²SCAN+rVV10 at 450 eV on a 2×2 k-mesh shifted off Γ began to relax 24 of their low structures, and went on with 11, of which 5 had the full settings. A potential also chose some of the relaxations' steps, but every structure here ends on DFT's own forces (at most 0.06 eV/Å, or 0.08 in the other relaxed methods).", "definitions": "A cluster is heaped if an atom sits on top of others, or stands over 1.2 Å above one and clearly further from the slab, so an upright one counts. Any other is called flat, and can be tilted, puckered or even three-dimensional. Either may be a saddle. One under which a bond of the slab has parted counts apart, as reacted. Reactions, alloying and defects weren't searched for. But for their difference, the energies are of the lower of flat and heaped, and a positive binding is a gain.", "known_errors": "This method missed our own marks against measurements. In r²SCAN+rVV10, dimers' binding on metals had a median error of 47% (0.09 eV; always guessing the measured median gives 34%), too strong in 6 of 14, with the right sign in 10 of 11 changes over 0.1 eV. Lone atoms' binding, nearly all on metals, had a median error of 26% (0.53 eV; always guessing the measured median gives 15%), too strong in 21 of 26, with the right sign in 48 of 62 changes over 0.1 eV. Whether the flat cluster of six is the lower gave the observed wetting in 50 of 59 pairs, and wrongly said 'wets' in 9 and 'does not wet' in 0, while guessing that metals alone are wetted gets 50. No nitride, silica or passivated face was among these. A search of twice the effort from another seed, on 25 random pairs of this sort, ended over 0.1 eV lower for 8 of 129 structures and as much higher for 1 (by at most 1.2 eV, or 11% of that one's binding against free atoms). It found 6 forms that the first hadn't, and missed 3. With a denser mesh (and a metal one layer thicker) or a wider sheet, the binding per atom of 12 clusters of four against free atoms moved by at most 0.09 eV (2%). Heaped less flat moved by at most 0.11 eV (10% of its mean size), but for one case whose new search missed the lowest heap, by 2.0 eV.", "doubts": ["Some of these results are doubtful; see the notes after them."], "energies_eV": {"heaped less flat, for the whole cluster (positive if flat is lower)": {"r²SCAN+rVV10": 0.77}, "binding per atom, against lone adatoms": {"r²SCAN+rVV10": 0.81}, "binding of the last atom, against a lone adatom": {"r²SCAN+rVV10": 0.71}, "energy per atom over the bulk metal": {"r²SCAN+rVV10": 1.47}, "binding per atom, against free atoms": {"r²SCAN+rVV10": 4.52}, "binding against two clusters, of 4 and 2 atoms": {"r²SCAN+rVV10": 0.88}, "binding against two clusters, of 3 and 3 atoms": {"r²SCAN+rVV10": 0.79}}, "changes_of_form": ["In RPBE the flat cluster reacted with the surface.", "In PBEsol the flat cluster reacted with the surface.", "Of the heaped structures that r²SCAN+rVV10 followed, 5 reacted with the surface and 1 came too near its periodic image. So the one that is given may be barely stable, or a saddle."], "reacted_over_the_lowest_intact_in_r²SCAN+rVV10_eV": -8.63, "structures_in_r²SCAN+rVV10": {"surface_cell_ang": [[10.79, 0.0], [-5.39, 9.34]], "flat": {"shape": "planar", "raised_atoms": 0, "distances_between_neighbours_ang": [2.2, 2.33, 2.34, 2.51, 2.56, 2.68, 2.8, 2.82, 2.84], "each_atom's_nearest_in_the_slab_ang": ["O 2.05", "O 2.08", "O 2.05", "Ru 2.61, Ru 2.62, O 2.63, Ru 2.84", "O 2.18", "Ru 2.57, Ru 2.62, Ru 2.81, O 2.88"], "heights_over_the_clean_slab's_highest_atom_but_H_ang": [1.42, 1.06, 1.14, 1.09, 1.15, 1.0], "largest_move_of_a_slab_atom_but_H_ang": 0.24, "bader_charge_e": 2.53, "atoms'_Hirshfeld_moments_muB": [-0.3, 0.3, 0.8, -0.6, -0.2, 0.1], "moment_of_the_cell_muB": 0.4, "work_function_eV": 3.93, "binding_within_the_cluster_lifted_off_and_frozen_eV": 11.6, "binding_of_that_frozen_cluster_to_the_slab_eV": 15.49, "distance_to_its_periodic_image_ang": 5.0, "atoms_from_its_middle_ang": ["Mo 1.12 -0.67 0.27", "Mo -1.09 0.48 -0.08", "Mo -0.73 3.13 0.00", "Mo 1.21 2.11 -0.06", "Mo 0.82 -2.98 0.00", "Mo -1.32 -2.07 -0.14"], "nearest_slab_atoms_ang": ["O 2.61 0.06 -0.92", "O -0.25 4.87 -0.98", "O -2.96 0.16 -0.93", "O -0.11 -4.67 -1.01", "Ru -0.19 -2.98 -2.33", "Ru -1.49 -0.70 -2.32", "Ru 1.14 -0.71 -2.32", "Ru -0.18 1.65 -2.23", "Ru 2.56 1.71 -2.26", "Ru -1.58 4.01 -2.32", "Ru -2.87 -3.02 -2.29", "Ru 1.25 3.98 -2.19", "Ru 2.50 -3.01 -2.31", "Ru -2.87 1.77 -2.20", "Ru 1.26 -5.41 -2.27"]}, "heaped": {"shape": "three-dimensional", "raised_atoms": 1, "distances_between_neighbours_ang": [2.38, 2.38, 2.39, 2.39, 2.41, 2.41, 2.47, 2.64, 2.87, 2.87, 2.92, 2.92], "each_atom's_nearest_in_the_slab_ang": ["O 4.25", "O 2.08", "O 2.39, Ru 2.50, Ru 2.61, Ru 2.70", "Ru 2.53, Ru 2.58, Ru 2.58, O 2.86, O 2.86", "O 2.08", "O 2.39, Ru 2.50, Ru 2.61, Ru 2.70"], "heights_over_the_clean_slab's_highest_atom_but_H_ang": [3.17, 2.04, 0.97, 0.86, 2.04, 0.97], "largest_move_of_a_slab_atom_but_H_ang": 0.31, "bader_charge_e": 2.28, "atoms'_Hirshfeld_moments_muB": [0.0, 0.0, 0.0, 0.0, 0.0, 0.0], "moment_of_the_cell_muB": 0.0, "work_function_eV": 3.54, "binding_within_the_cluster_lifted_off_and_frozen_eV": 13.48, "binding_of_that_frozen_cluster_to_the_slab_eV": 12.84, "distance_to_its_periodic_image_ang": 6.8, "atoms_from_its_middle_ang": ["Mo -0.03 0.02 1.49", "Mo -1.57 -1.40 0.37", "Mo 0.54 -1.73 -0.71", "Mo -1.13 0.65 -0.82", "Mo 0.43 2.06 0.37", "Mo 1.77 0.40 -0.71"], "nearest_slab_atoms_ang": ["O -2.61 -1.72 -1.40", "O 0.18 3.12 -1.40", "O 2.82 -1.63 -1.40", "Ru 2.98 -0.11 -2.83", "Ru 1.58 -2.53 -2.83", "Ru 0.26 -0.15 -2.77", "Ru -2.54 -0.13 -2.82", "Ru -1.15 2.27 -2.82", "Ru 1.63 2.22 -2.69", "Ru -1.11 -2.52 -2.69"]}, "reacted": {"shape": "planar", "distances_between_neighbours_ang": [2.47, 2.56, 2.67, 2.8, 2.83, 3.0, 3.13, 3.28, 3.31], "each_atom's_nearest_in_the_slab_ang": ["O 2.00, O 2.07", "O 2.03", "O 1.95, O 2.10", "O 1.93, O 2.02", "O 2.04, Ru 2.30", "O 1.88, O 1.92"], "heights_over_the_clean_slab's_highest_atom_but_H_ang": [1.02, 0.75, 0.96, 1.05, 0.62, 1.05], "slab_bonds_parted": {"O–Ru": 12}, "largest_move_of_a_slab_atom_but_H_ang": 4.79, "bader_charge_e": 6.34, "atoms'_Hirshfeld_moments_muB": [0.0, 0.0, 0.0, 0.0, 0.0, 0.0], "moment_of_the_cell_muB": 0.0, "work_function_eV": 4.44, "distance_to_its_periodic_image_ang": 5.1, "atoms_from_its_middle_ang": ["Mo 0.53 0.02 0.11", "Mo 0.53 -3.24 -0.16", "Mo -1.60 -1.84 0.05", "Mo -0.17 2.39 0.14", "Mo 3.06 1.83 -0.29", "Mo -2.35 0.85 0.14"], "nearest_slab_atoms_ang": ["O -2.69 -0.68 1.17", "O -1.96 2.59 0.85", "O 0.21 -1.68 1.10", "O 1.49 1.63 1.00", "Ru 3.07 3.34 -2.02", "Ru -2.33 -1.39 -2.11", "Ru 1.84 -3.81 -2.05", "Ru 0.38 3.31 -2.03", "Ru -1.01 -3.81 -1.95", "Ru 1.68 0.85 -2.05", "Ru 4.52 0.86 -2.00", "Ru -3.65 0.93 -1.98", "Ru 0.37 -1.41 -1.98", "Ru -0.92 0.89 -1.98", "Ru -2.32 3.28 -2.07"]}}, "lone_adatom": {"binding_against_the_free_atom_eV": {"r²SCAN+rVV10": 3.7, "RPBE": 3.39, "PBEsol": 4.78}, "in_r²SCAN+rVV10": {"each_atom's_nearest_in_the_slab_ang": ["Ru 2.24, Ru 2.48, Ru 2.48"], "heights_over_the_clean_slab's_highest_atom_but_H_ang": [0.69], "largest_move_of_a_slab_atom_but_H_ang": 0.15, "bader_charge_e": 0.69, "atoms'_Hirshfeld_moments_muB": [1.2], "moment_of_the_cell_muB": 0.0, "work_function_eV": 4.41}}, "free_atom's_unpaired_electrons": {"r²SCAN+rVV10": 6.0, "RPBE": 6.0, "PBEsol": 6.0}, "bulk_metal_cohesive_energy_eV": {"r²SCAN+rVV10": 5.99, "RPBE": 5.65, "PBEsol": 7.12}, "clean_slab_in_r²SCAN+rVV10": {"work_function_eV": 5.3}, "other_runs": "Those of the lone adatom, the clean slab and the other references are in this pair's record of two atoms, and each smaller cluster's in its own.", "notes_on_the_results": {"doubts": ["With 4, 5 and 6 Mo a learned potential gave a lower structure that came too near its periodic image, such as an endless chain, so a larger cell may hold a lower and longer shape.", "With 1, 2, 3, 4, 5 and 6 Mo a reacted structure lies lower in r²SCAN+rVV10, so the intact ones that the energies use are only metastable.", "The clean slab is magnetic in r²SCAN+rVV10, which may be an artefact, and the energies there include whatever of that magnetism the metal quenches."]}, "run_times": ["relaxations with a learned potential, and not DFT, 4 runs (74 atoms): 1 to 31 s each on one shared H100.", "search for a cluster's structures on the learned potential PET-MAD-S v1.6.0 (74 atoms): 1,411 s on 8 vCPUs (AMD EPYC).", "search for a cluster's structures on the learned potential PET-OMat-S v1.0.0 (74 atoms): 421 s on 8 vCPUs (AMD EPYC).", "r²SCAN+rVV10 points of a first look at a cluster, in the DFT code, 7 runs (74 atoms): 305 to 1,405 s each on 8 vCPUs (AMD EPYC, Intel Xeon).", "r²SCAN+rVV10 points of a first look at a cluster (first steps chosen on PET-MAD-S v1.6.0, corrected to them), in the DFT code, 5 runs (74 atoms): 306 to 878 s each on 8 vCPUs (AMD EPYC, Intel Xeon).", "r²SCAN+rVV10 points of a first look at a cluster (first steps chosen on PET-OMat-S v1.0.0, corrected to them), in the DFT code, 12 runs (74 atoms): 395 to 1,675 s each on 8 vCPUs (AMD EPYC, Intel Xeon).", "r²SCAN+rVV10 points that relax a cluster (first steps chosen on PET-MAD-S v1.6.0, corrected to them), in the DFT code, 2 runs (74 atoms): 1,128 to 2,603 s each on 8 vCPUs (AMD EPYC, Intel Xeon).", "r²SCAN+rVV10 points that relax a cluster (first steps chosen on PET-OMat-S v1.0.0, corrected to them), in the DFT code, 5 runs (74 atoms): 1,089 to 6,310 s each on 8 vCPUs (AMD EPYC, Intel Xeon).", "r²SCAN+rVV10 points that relax a cluster, in the DFT code (74 atoms): 305 s on 8 vCPUs (AMD EPYC).", "r²SCAN+rVV10 points that relax a cluster, with the search for lower states (first steps chosen on PET-MAD-S v1.6.0, corrected to them), in the DFT code (74 atoms): 2,892 s on 16 vCPUs (AMD EPYC).", "r²SCAN+rVV10 points that relax a cluster, with the search for lower states, in the DFT code, 5 runs (74 atoms): 1,373 to 4,812 s each on 16 vCPUs (AMD EPYC, Intel Xeon).", "RPBE points that relax a cluster, with the search for lower states (first steps chosen on PET-MAD-S v1.6.0, corrected to them), in the DFT code (74 atoms): 1,672 s on 16 vCPUs (AMD EPYC).", "RPBE points that relax a cluster, with the search for lower states, in the DFT code, 3 runs (74 atoms): 491 to 867 s each on 16 vCPUs (AMD EPYC, Intel Xeon).", "PBEsol points that relax a cluster, with the search for lower states (first steps chosen on PET-MAD-S v1.6.0, corrected to them), in the DFT code (74 atoms): 1,674 s on 16 vCPUs (AMD EPYC).", "r²SCAN+rVV10 single points of a cluster lifted off its slab, with the search for lower states, in the DFT code, 2 runs (6 atoms): 683 to 880 s each on 8 vCPUs (AMD EPYC, AMD EPYC 9755).", "PBEsol points that relax a cluster, with the search for lower states, in the DFT code (74 atoms): 389 s on 16 vCPUs (AMD EPYC)."]}